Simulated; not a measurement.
{"material": "I4/mcm W₂B(001) on C2/m Al₂O₃(100)", "family": "metals on semiconductors and insulators", "design": {"substrate": "Al2O3 C2/m", "film": "W2B", "fit": 1}, "method": "One abrupt interface between two stoichiometric slabs in vacuum, at 0 K, with the film strained to the substrate. Indices are on the axes of each space group's standard setting. Each crystal was relaxed beforehand in r²SCAN+rVV10 in VASP. The learned potential PET-MAD ranked its faces and endings, and with D3 chose the arrangement, and but for magnetic metals and some other magnets set the film's thinning and inner displacements and each slab's far face, which DFT holds as they are. r²SCAN+rVV10 in our DFT code (PAW, 480 eV, dipole correction) relaxed up to 6 Å on each side of the interface, and the same atoms of each slab alone, for up to three pairs of endings. The values are those of the pair with the highest work of separation less the cost of its two cuts, which is the potential's less what the bare slabs gain in DFT. Band edges are those of the unstrained bulk crystals in HSE06, plus any spin–orbit shift from r²SCAN in VASP, lined up by the atoms' potentials in each slab's middle, and followed to the interface along any field there.", "check_against_measurements": {"summary": "The barriers were compared with published measurements on 249 pairs, whatever face was measured and with a pair's two barriers related by its measured gap, and were 0.45 eV off for electrons and 0.53 for holes (root mean square), with the largest misses on wide gaps. Their differences between two substrates under one metal beat predicting none, though for electrons only narrowly without the gaps of over 5 eV, but those between two metals on one substrate didn't: they were 0.44 eV off against 0.38, though 70% of those measured at 0.2 eV or more had the right sign. The works were compared with those of 62 pairs, mostly from liquid drops on ceramics or glass and then raised by 28% (the median by which the solid metals' calculated surface energies exceed their liquids' measured surface tensions), and were 0.76 J/m² too high on average, most of all on nitrides, SiC and diamond, and their differences were worse than predicting none (1.04 against 0.54 J/m²). The dipole is unchecked. Where two metals' barriers were calculated to differ by 0.65 eV or more, the measured difference was typically a third of that, so a ranking of metals is the calculation's, and may not hold in real contacts. The 25 electron barriers that were calculated at 0.6 eV or less, with 1.5 eV or more for holes, were 0.5 eV too low on average. About a fifth of the library was added after this comparison: most of its magnets, ordered alloys and semimetals, every crystal of over 24 atoms, and those with Pr, Nd or a noble gas. Eleven electron barriers with those metals, seven of them Cr's, were then 0.77 eV off, or 0.43 without Cr on BN, which was 2.2 eV too low. Three more were stopped unfinished.", "properties": {"electron barrier": {"bar": "missed, with an error in a change of substrate of 0.63 eV, against a bar of 0.40 and 1.31 for predicting no change", "least_change_taken_as_resolved": "0.65 eV"}, "hole barrier": {"bar": "missed, with an error in a change of substrate of 0.80 eV, against a bar of 0.40 and 1.71 for predicting no change", "least_change_taken_as_resolved": "0.8 eV"}}, "failed": {"a barrier's change between two metals on one substrate": "an error of 0.44 eV, against a bar of 0.40 and 0.38 for predicting no change", "work of separation": "an error in a change of 1.04 J/m², against a bar of 0.45 and 0.54 for predicting no change"}}, "known_limit": "Against measurements of liquid metals on crystals with a gap, this method's works of separation did worse than predicting no change. They are those of ideal, clean faces, and can be many times the measured ones, above all on diamond, SiC and nitrides. Our DFT code often warns that a k-mesh, which is shifted off Γ, lacks the crystal's symmetry. For 107 bulk crystals with that warning, the HSE06 gaps were within 0.1 eV of VASP's. Its effect on the slabs is untested.", "warnings": ["Nothing tests how far the two crystals would react in time, or whether this interface could be grown. Other faces, endings or oxygen contents can give very different values."], "substrate": {"formula": "Al2O3", "space_group": "C2/m", "lattice_lengths_A": [11.754, 2.903, 5.61], "face": "(100)", "cells_in_the_ending": 1, "outer_planes_before_relaxing": "AlO₂, Al at 0.9 Å, O₂ at 2.0 Å", "on_the_relaxed_bare_face": "each element's outermost atom lies at a depth of 0.0 Å for O and 0.3 Å for Al", "hse06_gap_eV": 6.64, "r2scan_rvv10_gap_without_spin_orbit_coupling_eV": 5.57, "spin_orbit_coupling_included": false, "bare_ionisation_energy_eV": 7.94, "bare_electron_affinity_eV": 1.3}, "film": {"formula": "W2B", "space_group": "I4/mcm", "lattice_lengths_A": [5.542, 5.542, 4.753], "face": "(001)", "cells_in_the_ending": 1, "outer_planes_before_relaxing": "W₄, B₂ at 1.2 Å, W₄ at 2.4 Å", "on_the_relaxed_bare_face": "each element's outermost atom lies at a depth of 0.0 Å for W and 0.7 Å for B", "note": "The lattice lengths are the unstrained crystal's, and the bare levels the strained film's.", "bare_work_function_eV": 5.02}, "fit": "1 cell of W₂B(001) on 2 of Al₂O₃(100), with [100] along [001], in 32.6 Å² and 110 atoms; the film is strained by +4.8% and +1.2% in the plane and −2.0% along its normal", "values": {"electron_barrier_eV": 1.79, "hole_barrier_eV": 4.85, "work_of_separation_J_per_m2": 1.47, "shortest_distance_across_A": 2.33, "interface_dipole_eV": 1.93}, "standard_errors": {}, "definitions": {"electron_barrier_eV": "The substrate's conduction edge less the Fermi level.", "hole_barrier_eV": "The Fermi level less the substrate's valence edge.", "work_of_separation_J_per_m2": "The energy to part the interface into two relaxed slabs, with the film still strained.", "shortest_distance_across_A": "The shortest distance between an atom of the substrate and one of the film.", "interface_dipole_eV": "How far joining raises the film's levels against the substrate's, from where a common vacuum level puts them."}, "search": ["the learned potential PET-MAD, with D3's dispersion, relaxed 30 placings of 3 pairs of endings, and has a work of separation of 1.82 J/m² for this one", "Al₂O₃ ends, before relaxing and in one cell of its face, in AlO₂, Al at 0.9 Å, O₂ at 2.0 Å", "W₂B ends, before relaxing and in one cell of its face, in W₄, B₂ at 1.2 Å, W₄ at 2.4 Å"], "other_endings": ["in the same DFT with W₂B ending in B, W₄ at 1.2 Å, B₂ at 2.4 Å (the cut goes through a plane of B₂, and leaves it partly filled, with B), which ranks 0.56 J/m² behind: electron barrier 2.15 eV, hole barrier 4.49 eV, dipole +1.47 eV and work of separation 0.98 J/m², with a bare work function of 4.92 eV for W₂B and W–O nearest across (its joined cell's furthest atom, of B, moved 0.61 Å)", "in the same DFT with W₂B ending in B₂, W₄ at 1.2 Å, B₂ at 2.4 Å, which ranks 0.89 J/m² behind: electron barrier 2.95 eV, hole barrier 3.68 eV, dipole +0.89 eV and work of separation 0.59 J/m², with a bare work function of 5.14 eV for W₂B and B–Al nearest across (its joined cell's furthest atom, of B, moved 0.67 Å)"], "bonding": "shortest distance across 2.33 Å (W–O, the film's atom first); contacts within 1.17 times their covalent radii and 0.7 Å of both atoms' shortest: W–O 12.3 per nm² at 2.33–2.41 Å, W–Al 12.3 per nm² at 2.84–2.99 Å", "structure": {"cell_A": [[0.0, 5.61, 0.0], [-5.806, 0.0, 0.0], [0.0, 0.0, 48.0]], "symbols": "O O Al Al O O Al Al O O O O Al Al O O Al Al O O O O Al Al O O Al Al O O O O Al Al O O Al Al O O O O Al Al O O Al Al O O O O Al Al O O Al Al O O O O Al Al O O Al Al O O O O Al Al O O Al Al O O B B W W W W B B W W W W B B W W W W B B W W W W B B W W W W", "substrate_atoms": 80, "positions_from_the_learned_potential_A": [[-1.45, 1.14, 7.45], [-1.45, 4.31, 7.47], [-2.9, 5.53, 7.71], [-1.45, 2.72, 8.29], [-2.9, 2.7, 9.3], [-2.9, 5.56, 9.52], [-1.45, 5.52, 10.49], [-2.9, 2.8, 11.18], [-1.45, 3.97, 11.27], [-1.45, 1.45, 11.38], [-2.9, 2.64, 13.13], [-0.0, 0.11, 13.26], [-1.45, 1.28, 13.3], [-2.9, 4.16, 14.07], [-1.45, 4.11, 15.05], [-1.45, 1.41, 15.16], [-2.9, 1.36, 16.14], [-1.45, 4.23, 16.91], [-2.9, 5.41, 16.95], [-0.0, 2.88, 17.08], [-1.45, 4.06, 18.83], [-1.45, 1.53, 18.96], [-2.9, 2.71, 19.0], [-1.45, 5.59, 19.77], [-2.9, 5.54, 20.75], [-2.9, 2.83, 20.86], [-1.45, 2.78, 21.84], [-2.9, 0.05, 22.61], [-1.45, 1.23, 22.65], [-1.45, 4.31, 22.78], [-2.9, 5.48, 24.55], [-5.81, 2.95, 24.68], [-1.45, 4.13, 24.68], [-2.91, 1.4, 25.47], [-1.45, 1.37, 26.47], [-1.45, 4.23, 26.58], [-5.79, 4.15, 27.52], [-1.45, 1.4, 28.34], [-0.05, 2.59, 28.38], [-5.71, 0.04, 28.45], [-4.35, 1.14, 7.45], [-4.35, 4.31, 7.47], [-5.81, 5.53, 7.71], [-4.35, 2.72, 8.29], [-5.81, 2.7, 9.3], [-5.8, 5.56, 9.52], [-4.35, 5.52, 10.49], [-5.8, 2.8, 11.18], [-4.35, 3.97, 11.27], [-4.35, 1.45, 11.38], [-5.81, 2.64, 13.13], [-2.9, 0.11, 13.26], [-4.35, 1.28, 13.3], [0.0, 4.16, 14.07], [-4.35, 4.11, 15.05], [-4.35, 1.41, 15.16], [0.0, 1.36, 16.14], [-4.35, 4.23, 16.91], [0.0, 5.41, 16.95], [-2.9, 2.88, 17.08], [-4.35, 4.06, 18.83], [-4.35, 1.53, 18.96], [0.0, 2.71, 19.0], [-4.35, 5.59, 19.77], [0.0, 5.54, 20.75], [0.0, 2.83, 20.86], [-4.35, 2.78, 21.84], [0.0, 0.05, 22.61], [-4.35, 1.23, 22.65], [-4.35, 4.31, 22.78], [-0.0, 5.48, 24.55], [-2.9, 2.95, 24.67], [-4.35, 4.13, 24.67], [-5.8, 1.4, 25.48], [-4.35, 1.37, 26.48], [-4.35, 4.23, 26.55], [-2.91, 4.26, 27.53], [-4.35, 1.39, 28.38], [-2.99, 2.74, 28.42], [-2.84, 0.19, 28.4], [-4.36, 1.39, 40.55], [-1.45, 4.2, 40.55], [-5.36, 5.17, 39.89], [-3.34, 3.23, 39.89], [-2.47, 0.43, 39.89], [-0.44, 2.36, 39.89], [-1.45, 4.2, 38.67], [-4.36, 1.39, 38.67], [-2.45, 2.34, 37.59], [-0.46, 0.45, 37.59], [-5.35, 3.25, 37.59], [-3.36, 5.15, 37.59], [-4.36, 1.39, 36.39], [-1.45, 4.2, 36.39], [-5.33, 5.15, 35.26], [-3.38, 3.25, 35.27], [-2.45, 0.47, 35.27], [-0.46, 2.32, 35.26], [-1.45, 4.2, 34.2], [-4.36, 1.39, 34.02], [-2.41, 2.36, 32.91], [-0.49, 0.43, 32.91], [-5.37, 3.29, 32.94], [-3.35, 5.11, 32.94], [-4.36, 1.39, 31.95], [-1.45, 4.2, 31.56], [-5.32, 5.27, 30.66], [-3.39, 3.13, 30.66], [-2.59, 0.43, 30.69], [-0.32, 2.37, 30.69]], "relaxed_positions_A": [[-1.45, 1.14, 7.45], [-1.45, 4.31, 7.47], [-2.9, 5.53, 7.71], [-1.45, 2.72, 8.29], [-2.9, 2.7, 9.3], [-2.9, 5.56, 9.52], [-1.45, 5.52, 10.49], [-2.9, 2.8, 11.18], [-1.45, 3.97, 11.27], [-1.45, 1.45, 11.38], [-2.9, 2.64, 13.13], [0.0, 0.11, 13.26], [-1.45, 1.28, 13.3], [-2.9, 4.16, 14.07], [-1.45, 4.11, 15.05], [-1.45, 1.41, 15.16], [-2.9, 1.36, 16.14], [-1.45, 4.23, 16.91], [-2.9, 5.41, 16.95], [0.0, 2.88, 17.08], [-1.45, 4.06, 18.83], [-1.45, 1.53, 18.96], [-2.9, 2.71, 19.0], [-1.45, 5.59, 19.77], [-2.9, 5.54, 20.75], [-2.9, 2.83, 20.86], [-1.45, 2.78, 21.84], [-2.9, 0.05, 22.61], [-1.45, 1.23, 22.65], [-1.45, 4.31, 22.78], [-2.9, 5.49, 24.54], [-5.8, 2.95, 24.66], [-1.45, 4.12, 24.7], [-2.91, 1.4, 25.48], [-1.45, 1.37, 26.46], [-1.45, 4.23, 26.56], [-5.8, 4.17, 27.54], [-1.45, 1.4, 28.34], [-0.07, 2.61, 28.38], [-5.74, 0.06, 28.45], [-4.35, 1.14, 7.45], [-4.35, 4.31, 7.47], [-5.81, 5.53, 7.71], [-4.35, 2.72, 8.29], [-5.81, 2.7, 9.3], [-5.8, 5.56, 9.52], [-4.35, 5.52, 10.49], [-5.8, 2.8, 11.18], [-4.35, 3.97, 11.27], [-4.35, 1.45, 11.38], [-5.81, 2.64, 13.13], [-2.9, 0.11, 13.26], [-4.35, 1.28, 13.3], [0.0, 4.16, 14.07], [-4.35, 4.11, 15.05], [-4.35, 1.41, 15.16], [0.0, 1.36, 16.14], [-4.35, 4.23, 16.91], [0.0, 5.41, 16.95], [-2.9, 2.88, 17.08], [-4.35, 4.06, 18.83], [-4.35, 1.53, 18.96], [0.0, 2.71, 19.0], [-4.35, 5.59, 19.77], [0.0, 5.54, 20.75], [0.0, 2.83, 20.86], [-4.35, 2.78, 21.84], [0.0, 0.05, 22.61], [-4.35, 1.23, 22.65], [-4.35, 4.31, 22.78], [0.0, 5.48, 24.54], [-2.9, 2.95, 24.65], [-4.35, 4.13, 24.7], [-5.8, 1.4, 25.48], [-4.35, 1.37, 26.48], [-4.35, 4.23, 26.55], [-2.91, 4.25, 27.54], [-4.35, 1.4, 28.37], [-2.97, 2.73, 28.43], [-2.83, 0.18, 28.4], [-4.36, 1.4, 40.61], [-1.46, 4.2, 40.61], [-5.37, 5.17, 39.95], [-3.35, 3.24, 39.95], [-2.47, 0.43, 39.95], [-0.45, 2.37, 39.95], [-1.46, 4.2, 38.73], [-4.36, 1.4, 38.73], [-2.45, 2.35, 37.65], [-0.46, 0.45, 37.65], [-5.36, 3.26, 37.65], [-3.37, 5.15, 37.65], [-4.36, 1.4, 36.45], [-1.46, 4.2, 36.45], [-5.33, 5.16, 35.33], [-3.39, 3.24, 35.33], [-2.45, 0.47, 35.33], [-0.46, 2.33, 35.33], [-1.46, 4.2, 34.29], [-4.36, 1.4, 34.08], [-2.43, 2.38, 32.97], [-0.49, 0.42, 32.97], [-5.4, 3.32, 33.01], [-3.32, 5.09, 33.01], [-4.36, 1.4, 32.08], [-1.46, 4.2, 31.55], [-5.23, 5.38, 30.71], [-3.49, 3.02, 30.71], [-2.58, 0.43, 30.76], [-0.33, 2.37, 30.76]], "largest_force_eV_per_A": 0.056}, "run_times": ["structure search with the learned potential PET-MAD and D3 (110 atoms): 192 s on 16 vCPUs (Intel Xeon).", "r²SCAN+rVV10 potentials and edges of a bulk crystal in our DFT code (10 atoms): 5 s on 16 vCPUs (Intel Xeon).", "HSE06 band edges of a bulk crystal in our DFT code (10 atoms): 27 s on 16 vCPUs (Intel Xeon).", "r²SCAN+rVV10 relaxation of a slab in our DFT code, 7 runs (30 to 110 atoms): 36 to 387 s each on 16 vCPUs (AMD EPYC).", "r²SCAN+rVV10 single point of a slab in our DFT code, 7 runs (30 to 110 atoms): 23 to 168 s each on 16 vCPUs (AMD EPYC)."]}